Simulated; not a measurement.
{"series": "Cl at the Σ9 (114)[1-10] symmetric tilt boundary of bcc metals", "what_changes": "the host", "about": "These values are gathered from the members' own records, and the series may have further members that aren't given here. A pair of members is compared in the methods that have both. The methods disagree on it if two put it in opposite orders, each by more than any stated margin, and it's otherwise too close to tell if one is within that margin. Signs are counted likewise. A percentage is null where the mean size is within the margin. Agreement between methods doesn't show that they're right.", "quantities": [{"quantity": "segregation energy, in eV: the guest's lowest form at the boundary less its lowest in the bulk, so negative where it's bound", "methods_and_checks": ["r²SCAN relaxations, from a learned potential's search, with the other methods as single points on those structures, scaled to their own lattices. They're at 0 K, with one guest in a small periodic cell. In our tests on 14 cases in metals, twice the area moved the lowest segregation energy by 0.04 eV on average (6% of the mean size, and at most 0.20 eV), and the change in the work of separation by 0.05 eV on average (5% of the mean size, and at most 0.39 eV). Harder searches on other potentials found a form over 0.05 eV lower, in the bulk or at the boundary, in none of 40 random cases, and on the faces in 1 of 40. This sort missed its lab check, of segregation energies in metals. Differences between guests' enthalpies in one metal were off by 0.43 eV, or 139% of their measured size. The median of three of our higher-energy boundaries stood for a polycrystal. Ours is the lowest site's energy at 0 K, while a measurement is made hot, and averages over many sites."], "members": [{"member": "Mo", "r²SCAN": -2.6, "PBEsol": -2.32, "RPBE": -2.23}, {"member": "W", "r²SCAN": -3.21, "PBEsol": -2.85, "RPBE": -2.73}], "agreement": {"margin": 0.05, "all methods": {"on_each_member's_sign": {"agree": 2, "disagree": 0}, "on_each_pair's_order": {"agree": 1, "disagree": 0}}, "PBEsol against r²SCAN": {"on_each_member's_sign": {"agree": 2, "disagree": 0}, "on_each_pair's_order": {"agree": 1, "disagree": 0}, "mean_difference": 0.32, "mean_absolute_difference_as_percent_of_the_mean_size": 11.0, "mean_absolute_difference_in_changes_between_members_as_percent_of_their_mean_size": 13.1}, "RPBE against r²SCAN": {"on_each_member's_sign": {"agree": 2, "disagree": 0}, "on_each_pair's_order": {"agree": 1, "disagree": 0}, "mean_difference": 0.425, "mean_absolute_difference_as_percent_of_the_mean_size": 14.6, "mean_absolute_difference_in_changes_between_members_as_percent_of_their_mean_size": 18.0}}}, {"quantity": "change in the ideal work of separation, in eV for each guest, when the boundary is parted into two free faces, with the guest in its lowest form on or just under either face", "methods_and_checks": ["r²SCAN relaxations, from a learned potential's search, with the other methods as single points on those structures, scaled to their own lattices. They're at 0 K, with one guest in a small periodic cell. In our tests on 14 cases in metals, twice the area moved the lowest segregation energy by 0.04 eV on average (6% of the mean size, and at most 0.20 eV), and the change in the work of separation by 0.05 eV on average (5% of the mean size, and at most 0.39 eV). Harder searches on other potentials found a form over 0.05 eV lower, in the bulk or at the boundary, in none of 40 random cases, and on the faces in 1 of 40. This sort passed its lab check, of the sign of a guest's effect on cohesion in metals. Most of those measurements are loose, and the size of the change is unchecked."], "members": [{"member": "Mo", "r²SCAN": -4.02, "PBEsol": -3.58, "RPBE": -4.05}, {"member": "W", "r²SCAN": -4.7, "PBEsol": -4.17, "RPBE": -4.69}], "agreement": {"margin": 0.05, "all methods": {"on_each_member's_sign": {"agree": 2, "disagree": 0}, "on_each_pair's_order": {"agree": 1, "disagree": 0}}, "PBEsol against r²SCAN": {"on_each_member's_sign": {"agree": 2, "disagree": 0}, "on_each_pair's_order": {"agree": 1, "disagree": 0}, "mean_difference": 0.485, "mean_absolute_difference_as_percent_of_the_mean_size": 11.1, "mean_absolute_difference_in_changes_between_members_as_percent_of_their_mean_size": 13.2}, "RPBE against r²SCAN": {"on_each_member's_sign": {"agree": 2, "disagree": 0}, "on_each_pair's_order": {"agree": 1, "disagree": 0}, "mean_difference": -0.01, "mean_absolute_difference_as_percent_of_the_mean_size": 0.5, "mean_absolute_difference_in_changes_between_members_as_percent_of_their_mean_size": 5.9}}}]}